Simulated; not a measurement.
{"material": "R-3m SnSb₂Te₄(0001) on C2/m HgCdO₂(010)", "family": "junctions of semiconductors and insulators", "design": {"substrate": "HgCdO2", "film": "SnSb2Te4", "fit": 1}, "method": "One abrupt interface between two stoichiometric slabs in vacuum, at 0 K, with the film strained to the substrate. Indices are on the axes of each space group's standard setting. Each crystal was relaxed beforehand in r²SCAN+rVV10 in VASP. The learned potential PET-MAD ranked its faces and endings, and with D3 chose the arrangement, and but for magnetic metals and some other magnets set the film's thinning and inner displacements and each slab's far face, which DFT holds as they are. r²SCAN+rVV10 in our DFT code (PAW, 480 eV, dipole correction) relaxed up to 6 Å on each side of the interface, and the same atoms of each slab alone, for up to three pairs of endings. The values are those of the pair with the highest work of separation less the cost of its two cuts, which is the potential's less what the bare slabs gain in DFT. Band edges are those of the unstrained bulk crystals in HSE06, plus any spin–orbit shift from r²SCAN in VASP, lined up by the atoms' potentials in each slab's middle, and followed to the interface along any field there.", "check_against_measurements": {"summary": "The valence offsets were compared with published measurements on 103 pairs, whatever face was measured, and the conduction offsets on 40, many of them derived from measured gaps. They were 0.91 and 0.93 eV off (root mean square). Half of the valence offsets were within 0.38 eV, but 19 missed by over 1 eV, and the worst by 3.9 eV. Sorted afterwards, those with a face that is said to be made neutral by a partly filled plane, or with a warning of a field, did no better than predicting no change, and those with a gap of over 6 eV were about 1.2 eV off. The work and the dipole are unchecked. About a fifth of the library was added after this comparison: most of its magnets, ordered alloys and semimetals, every crystal of over 24 atoms, and those with Pr, Nd or a noble gas.", "properties": {"valence offset": {"bar": "missed, with a mean error in a change of 0.92 eV, against a bar of 0.35 and 1.76 for predicting no change", "least_change_taken_as_resolved": "0.95 eV"}, "conduction offset": {"bar": "missed, with a mean error in a change of 0.70 eV, against a bar of 0.35 and 1.42 for predicting no change", "least_change_taken_as_resolved": "0.95 eV"}}}, "known_limit": "Our DFT code often warns that a k-mesh, which is shifted off Γ, lacks the crystal's symmetry. For 107 bulk crystals with that warning, the HSE06 gaps were within 0.1 eV of VASP's. Its effect on the slabs is untested.", "warnings": ["Spin–orbit coupling may close or invert SnSb₂Te₄'s gap, which these edges don't allow for, so they may be out by a few tenths of an eV.", "Nothing tests how far the two crystals would react in time, or whether this interface could be grown. Other faces, endings or oxygen contents can give very different values."], "substrate": {"formula": "HgCdO2", "space_group": "C2/m", "lattice_lengths_A": [6.019, 3.463, 6.466], "face": "(010)", "cells_in_the_ending": 1, "outer_planes_before_relaxing": "HgCdO₂, HgCdO₂ at 1.7 Å", "on_the_relaxed_bare_face": "each element's outermost atom lies at a depth of 0.0 Å for Hg, 0.0 Å for O and 0.2 Å for Cd", "hse06_gap_eV": 1.85, "r2scan_rvv10_gap_without_spin_orbit_coupling_eV": 0.79, "spin_orbit_coupling_included": true, "bare_ionisation_energy_eV": 6.02, "bare_electron_affinity_eV": 4.16}, "film": {"formula": "SnSb2Te4", "space_group": "R-3m", "lattice_lengths_A": [4.333, 4.333, 42.31], "face": "(0001)", "cells_in_the_ending": 1, "outer_planes_before_relaxing": "Te, Sb at 1.7 Å", "on_the_relaxed_bare_face": "each element's outermost atom lies at a depth of 0.0 Å for Te, 1.7 Å for Sb and 5.5 Å for Sn", "note": "The lattice lengths are the unstrained crystal's, and the bare levels the strained film's.", "hse06_gap_eV": 0.22, "r2scan_rvv10_gap_without_spin_orbit_coupling_eV": 0.43, "spin_orbit_coupling_included": true, "bare_ionisation_energy_eV": 4.75, "bare_electron_affinity_eV": 4.53}, "fit": "7 cells of SnSb₂Te₄(0001) on 3 of HgCdO₂(010), with [10-10] along [101], in 113.0 Å² and 254 atoms; the film is strained by +4.0% and −4.5% in the plane and +0.6% along its normal", "values": {"valence_offset_eV": 1.1, "conduction_offset_eV": -0.53, "work_of_separation_J_per_m2": 0.4, "shortest_distance_across_A": 3.02, "interface_dipole_eV": -0.16, "alignment": "straddling (type I), with the lower conduction edge in SnSb₂Te₄ and the higher valence edge in SnSb₂Te₄"}, "standard_errors": {}, "definitions": {"valence_offset_eV": "The film's valence edge less the substrate's.", "conduction_offset_eV": "The film's conduction edge less the substrate's.", "work_of_separation_J_per_m2": "The energy to part the interface into two relaxed slabs, with the film still strained.", "shortest_distance_across_A": "The shortest distance between an atom of the substrate and one of the film.", "interface_dipole_eV": "How far joining raises the film's levels against the substrate's, from where a common vacuum level puts them."}, "search": ["the learned potential PET-MAD, with D3's dispersion, relaxed 32 placings, and has a work of separation of 0.41 J/m² for this one", "HgCdO₂ ends, before relaxing and in one cell of its face, in HgCdO₂, HgCdO₂ at 1.7 Å", "SnSb₂Te₄ ends, before relaxing and in one cell of its face, in Te, Sb at 1.7 Å"], "other_endings": [], "bonding": "shortest distance across 3.02 Å (Te–Cd, the film's atom first); contacts within 1.17 times their covalent radii and 0.7 Å of both atoms' shortest: Te–Cd 1.8 per nm² at 3.02–3.14 Å, Te–Hg 0.9 per nm² at 3.15 Å", "structure": {"cell_A": [[-4.404, 6.261, 0.0], [-13.652, -6.261, 0.0], [0.0, 0.0, 64.0]], "symbols": "Hg Cd O O Hg Cd O O Hg Cd O O Hg Cd O O Hg Cd O O Hg Cd O O Hg Cd O O Hg Cd O O Hg Cd O O Hg Cd O O Hg Cd O O Hg Cd O O Hg Cd O O Hg Cd O O Hg Cd O O Hg Cd O O Hg Cd O O Hg Cd O O Hg Cd O O Hg Cd O O Hg Cd O O Hg Cd O O Hg Cd O O Hg Cd O O Hg Cd O O Hg Cd O O Hg Cd O O Hg Cd O O Hg Cd O O Hg Cd O O Hg Cd O O Hg Cd O O Hg Cd O O Hg Cd O O Hg Cd O O Hg Cd O O Hg Cd O O Hg Cd O O Hg Cd O O Te Sb Te Sn Te Sb Te Te Sb Te Sn Te Sb Te Te Sb Te Sn Te Sb Te Te Sb Te Sn Te Sb Te Te Sb Te Sn Te Sb Te Te Sb Te Sn Te Sb Te Te Sb Te Sn Te Sb Te Te Sb Te Sn Te Sb Te Te Sb Te Sn Te Sb Te Te Sb Te Sn Te Sb Te Te Sb Te Sn Te Sb Te Te Sb Te Sn Te Sb Te Te Sb Te Sn Te Sb Te Te Sb Te Sn Te Sb Te", "substrate_atoms": 156, "positions_from_the_learned_potential_A": [[-12.03, -0.03, 7.69], [-8.22, 3.11, 7.88], [-5.61, -1.97, 7.69], [-6.43, 1.91, 7.72], [-9.03, -0.01, 9.43], [-11.23, 3.11, 9.29], [-7.13, 4.3, 9.43], [-9.3, 1.93, 9.45], [-12.04, -0.01, 11.11], [-8.22, 3.13, 11.13], [-5.81, -1.97, 11.1], [-6.22, 1.96, 11.11], [-9.03, 0.0, 12.83], [-6.83, -3.13, 12.83], [-7.22, 4.28, 12.83], [-9.22, 1.98, 12.83], [-12.04, 0.0, 14.56], [-8.22, 3.13, 14.56], [-5.82, -1.98, 14.56], [-6.22, 1.98, 14.56], [-9.03, 0.0, 16.29], [-11.23, 3.13, 16.29], [-7.22, 4.28, 16.29], [-9.22, 1.98, 16.29], [-12.04, 0.0, 18.02], [-8.22, 3.13, 18.02], [-5.82, -1.98, 18.02], [-6.22, 1.98, 18.02], [-9.03, 0.0, 19.76], [-6.83, -3.13, 19.76], [-7.22, 4.28, 19.76], [-9.22, 1.98, 19.76], [-12.04, 0.0, 21.49], [-8.22, 3.13, 21.49], [-5.82, -1.98, 21.49], [-6.22, 1.98, 21.49], [-9.03, 0.0, 23.22], [-6.83, -3.13, 23.22], [-7.22, 4.28, 23.22], [-9.22, 1.98, 23.22], [-12.04, 0.0, 24.92], [-8.22, 3.14, 24.92], [-5.8, -1.95, 24.92], [-6.22, 1.98, 24.96], [-9.02, 0.01, 26.63], [-6.82, -3.11, 26.68], [-7.18, 4.33, 26.66], [-9.28, 1.96, 26.63], [-11.99, 0.02, 28.22], [-8.28, 3.16, 28.24], [-5.69, -1.91, 28.28], [-6.43, 2.01, 28.36], [-6.01, -0.03, 7.69], [-2.2, 3.11, 7.88], [-3.99, 4.29, 7.69], [-14.07, -4.35, 7.72], [-3.01, -0.01, 9.43], [-5.21, 3.11, 9.29], [-14.77, -1.96, 9.43], [-3.28, 1.93, 9.45], [-6.02, -0.01, 11.11], [-2.2, 3.13, 11.13], [-4.2, 4.29, 11.1], [-13.86, -4.3, 11.11], [-3.01, 0.0, 12.83], [-5.21, 3.13, 12.83], [-14.85, -1.98, 12.83], [-3.21, 1.98, 12.83], [-6.02, 0.0, 14.56], [-2.2, 3.13, 14.56], [-4.21, 4.28, 14.56], [-13.85, -4.28, 14.56], [-3.01, 0.0, 16.29], [-5.21, 3.13, 16.29], [-14.85, -1.98, 16.29], [-3.21, 1.98, 16.29], [-6.02, 0.0, 18.02], [-2.2, 3.13, 18.02], [-4.21, 4.28, 18.02], [-13.85, -4.28, 18.02], [-3.01, 0.0, 19.76], [-5.21, 3.13, 19.76], [-14.85, -1.98, 19.76], [-3.21, 1.98, 19.76], [-6.02, 0.0, 21.49], [-15.85, -3.13, 21.49], [-4.21, 4.28, 21.49], [-13.85, -4.28, 21.49], [-3.01, 0.0, 23.22], [-5.21, 3.13, 23.22], [-14.85, -1.98, 23.22], [-3.21, 1.98, 23.22], [-6.01, 0.01, 24.92], [-2.21, 3.13, 24.92], [-4.21, 4.3, 24.97], [-13.87, -4.29, 24.94], [-3.03, 0.02, 26.65], [-5.23, 3.15, 26.74], [-14.8, -1.95, 26.65], [-3.28, 1.97, 26.65], [-6.09, 0.05, 28.27], [-2.21, 3.13, 28.23], [-4.05, 4.31, 28.39], [-13.99, -4.3, 28.28], [-4.4, 6.23, 7.69], [-9.83, -3.15, 7.88], [-11.63, -1.97, 7.69], [-12.45, 1.91, 7.72], [-15.04, -0.01, 9.43], [-12.84, -3.15, 9.29], [-8.75, -1.96, 9.43], [-10.91, -4.33, 9.45], [-4.4, 6.26, 11.11], [-9.83, -3.13, 11.13], [-11.83, -1.97, 11.1], [-12.24, 1.96, 11.11], [-15.05, 0.0, 12.83], [-12.84, -3.13, 12.83], [-8.83, -1.98, 12.83], [-10.84, -4.28, 12.83], [0.0, 0.0, 14.56], [-9.84, -3.13, 14.56], [-11.84, -1.98, 14.56], [-12.23, 1.98, 14.56], [-15.05, 0.0, 16.29], [-12.84, -3.13, 16.29], [-8.83, -1.98, 16.29], [-10.84, -4.28, 16.29], [-13.65, -6.26, 18.02], [-9.84, -3.13, 18.02], [-11.84, -1.98, 18.02], [-12.23, 1.98, 18.02], [-15.05, 0.0, 19.76], [-12.84, -3.13, 19.76], [-8.83, -1.98, 19.76], [-10.84, -4.28, 19.76], [0.0, 0.0, 21.49], [-9.84, -3.13, 21.49], [-11.84, -1.98, 21.49], [-12.23, 1.98, 21.49], [-15.05, 0.0, 23.22], [-12.84, -3.13, 23.22], [-8.83, -1.98, 23.22], [-10.84, -4.28, 23.22], [-0.01, 0.0, 24.94], [-9.84, -3.13, 24.91], [-11.83, -1.96, 24.93], [-12.25, 1.97, 24.94], [-15.04, -0.0, 26.65], [-12.84, -3.13, 26.7], [-8.76, -1.94, 26.6], [-10.88, -4.31, 26.64], [-13.63, -6.25, 28.32], [-9.81, -3.12, 28.2], [-11.61, -1.93, 28.23], [-12.38, 1.96, 28.29], [-15.17, -1.65, 56.31], [-12.73, -1.34, 54.65], [-14.11, 0.76, 52.65], [-14.89, -1.61, 50.78], [-12.49, -1.31, 48.89], [-13.94, 0.78, 46.91], [-14.78, -1.6, 45.25], [-12.62, -1.33, 42.12], [-14.04, 0.76, 40.47], [-14.91, -1.62, 38.48], [-12.52, -1.32, 36.59], [-13.87, 0.78, 34.73], [-14.67, -1.59, 32.8], [-16.02, 0.49, 31.06], [-0.96, 0.14, 56.31], [-16.57, 0.44, 54.65], [-13.54, -3.71, 52.65], [-0.67, 0.17, 50.78], [-16.33, 0.48, 48.89], [-13.37, -3.69, 46.91], [-0.56, 0.18, 45.25], [-16.46, 0.46, 42.12], [-13.47, -3.71, 40.47], [-0.69, 0.17, 38.48], [-16.36, 0.47, 36.59], [-13.31, -3.69, 34.74], [-0.44, 0.06, 32.68], [-1.88, 2.3, 31.11], [-8.63, 3.71, 56.31], [-6.19, 4.02, 54.65], [-3.16, -0.14, 52.65], [-8.35, 3.75, 50.78], [-5.95, 4.05, 48.89], [-2.99, -0.11, 46.91], [-8.24, 3.76, 45.25], [-6.08, 4.04, 42.12], [-3.09, -0.13, 40.47], [-8.37, 3.75, 38.48], [-5.98, 4.05, 36.59], [-2.92, -0.1, 34.72], [-8.04, 3.7, 32.72], [-5.05, -0.41, 31.19], [-4.79, 1.93, 56.31], [-2.35, 2.23, 54.65], [-3.73, 4.34, 52.65], [-4.51, 1.96, 50.78], [-2.11, 2.26, 48.89], [-3.56, 4.36, 46.91], [-4.4, 1.97, 45.25], [-2.24, 2.25, 42.12], [-3.66, 4.34, 40.47], [-4.53, 1.96, 38.48], [-2.14, 2.26, 36.59], [-3.52, 4.4, 34.74], [-4.28, 1.95, 32.75], [-5.71, 4.03, 30.96], [-11.9, 1.03, 56.31], [-9.46, 1.34, 54.65], [-6.43, -2.82, 52.65], [-11.62, 1.07, 50.78], [-9.22, 1.37, 48.89], [-6.26, -2.8, 46.91], [-11.51, 1.08, 45.25], [-9.35, 1.35, 42.12], [-6.36, -2.82, 40.47], [-11.64, 1.07, 38.48], [-9.25, 1.37, 36.59], [-6.23, -2.77, 34.74], [-11.39, 1.02, 32.71], [-8.41, -3.02, 31.01], [-8.07, -0.76, 56.31], [-5.62, -0.45, 54.65], [-7.0, 1.65, 52.65], [-7.78, -0.72, 50.78], [-5.38, -0.42, 48.89], [-6.83, 1.68, 46.91], [-7.67, -0.71, 45.25], [-5.51, -0.44, 42.12], [-6.93, 1.66, 40.47], [-7.8, -0.72, 38.48], [-5.41, -0.42, 36.59], [-6.78, 1.67, 34.78], [-7.57, -0.73, 32.74], [-8.96, 1.41, 31.01], [-11.34, -3.44, 56.31], [-8.9, -3.13, 54.65], [-10.27, -1.03, 52.65], [-11.05, -3.4, 50.78], [-8.65, -3.1, 48.89], [-10.1, -1.01, 46.91], [-10.95, -3.39, 45.25], [-8.78, -3.12, 42.12], [-10.2, -1.03, 40.47], [-11.07, -3.4, 38.48], [-8.68, -3.11, 36.59], [-10.05, -0.96, 34.7], [-10.8, -3.41, 32.72], [-12.28, -1.33, 31.13]], "relaxed_positions_A": [[-12.03, -0.03, 7.69], [-8.22, 3.11, 7.88], [-5.61, -1.97, 7.69], [-6.43, 1.91, 7.72], [-9.03, -0.01, 9.43], [-11.23, 3.11, 9.29], [-7.13, 4.3, 9.43], [-9.3, 1.93, 9.45], [-12.04, -0.01, 11.11], [-8.22, 3.13, 11.13], [-5.81, -1.97, 11.1], [-6.22, 1.96, 11.11], [-9.03, 0.0, 12.83], [-6.83, -3.13, 12.83], [-7.22, 4.28, 12.83], [-9.22, 1.98, 12.83], [-12.04, 0.0, 14.56], [-8.22, 3.13, 14.56], [-5.82, -1.98, 14.56], [-6.22, 1.98, 14.56], [-9.03, 0.0, 16.29], [-11.23, 3.13, 16.29], [-7.22, 4.28, 16.29], [-9.22, 1.98, 16.29], [-12.04, 0.0, 18.02], [-8.22, 3.13, 18.02], [-5.82, -1.98, 18.02], [-6.22, 1.98, 18.02], [-9.03, 0.0, 19.76], [-6.83, -3.13, 19.76], [-7.22, 4.28, 19.76], [-9.22, 1.98, 19.76], [-12.04, 0.0, 21.49], [-8.22, 3.13, 21.49], [-5.82, -1.98, 21.49], [-6.22, 1.98, 21.49], [-9.03, 0.0, 23.22], [-6.83, -3.13, 23.22], [-7.22, 4.28, 23.22], [-9.22, 1.98, 23.22], [-12.04, -0.0, 24.91], [-8.21, 3.14, 24.92], [-5.8, -1.95, 24.91], [-6.22, 1.99, 24.96], [-9.02, 0.01, 26.62], [-6.82, -3.11, 26.67], [-7.18, 4.32, 26.66], [-9.28, 1.97, 26.62], [-11.97, 0.03, 28.19], [-8.28, 3.16, 28.25], [-5.7, -1.91, 28.26], [-6.43, 2.02, 28.38], [-6.01, -0.03, 7.69], [-2.2, 3.11, 7.88], [-3.99, 4.29, 7.69], [-14.07, -4.35, 7.72], [-3.01, -0.01, 9.43], [-5.21, 3.11, 9.29], [-14.77, -1.96, 9.43], [-3.28, 1.93, 9.45], [-6.02, -0.01, 11.11], [-2.2, 3.13, 11.13], [-4.2, 4.29, 11.1], [-13.86, -4.3, 11.11], [-3.01, 0.0, 12.83], [-5.21, 3.13, 12.83], [-14.85, -1.98, 12.83], [-3.21, 1.98, 12.83], [-6.02, 0.0, 14.56], [-2.2, 3.13, 14.56], [-4.21, 4.28, 14.56], [-13.85, -4.28, 14.56], [-3.01, 0.0, 16.29], [-5.21, 3.13, 16.29], [-14.85, -1.98, 16.29], [-3.21, 1.98, 16.29], [-6.02, 0.0, 18.02], [-2.2, 3.13, 18.02], [-4.21, 4.28, 18.02], [-13.85, -4.28, 18.02], [-3.01, 0.0, 19.76], [-5.21, 3.13, 19.76], [-14.85, -1.98, 19.76], [-3.21, 1.98, 19.76], [-6.02, 0.0, 21.49], [-15.85, -3.13, 21.49], [-4.21, 4.28, 21.49], [-13.85, -4.28, 21.49], [-3.01, 0.0, 23.22], [-5.21, 3.13, 23.22], [-14.85, -1.98, 23.22], [-3.21, 1.98, 23.22], [-6.01, 0.02, 24.93], [-2.21, 3.13, 24.92], [-4.21, 4.29, 24.97], [-13.87, -4.29, 24.93], [-3.03, 0.02, 26.66], [-5.23, 3.15, 26.75], [-14.8, -1.96, 26.65], [-3.28, 1.97, 26.65], [-6.1, 0.06, 28.25], [-2.2, 3.13, 28.23], [-4.05, 4.3, 28.4], [-13.99, -4.3, 28.28], [-4.4, 6.23, 7.69], [-9.83, -3.15, 7.88], [-11.63, -1.97, 7.69], [-12.45, 1.91, 7.72], [-15.04, -0.01, 9.43], [-12.84, -3.15, 9.29], [-8.75, -1.96, 9.43], [-10.91, -4.33, 9.45], [-4.4, 6.26, 11.11], [-9.83, -3.13, 11.13], [-11.83, -1.97, 11.1], [-12.24, 1.96, 11.11], [-15.05, 0.0, 12.83], [-12.84, -3.13, 12.83], [-8.83, -1.98, 12.83], [-10.84, -4.28, 12.83], [0.0, 0.0, 14.56], [-9.84, -3.13, 14.56], [-11.84, -1.98, 14.56], [-12.23, 1.98, 14.56], [-15.05, 0.0, 16.29], [-12.84, -3.13, 16.29], [-8.83, -1.98, 16.29], [-10.84, -4.28, 16.29], [-13.65, -6.26, 18.02], [-9.84, -3.13, 18.02], [-11.84, -1.98, 18.02], [-12.23, 1.98, 18.02], [-15.05, 0.0, 19.76], [-12.84, -3.13, 19.76], [-8.83, -1.98, 19.76], [-10.84, -4.28, 19.76], [0.0, 0.0, 21.49], [-9.84, -3.13, 21.49], [-11.84, -1.98, 21.49], [-12.23, 1.98, 21.49], [-15.05, 0.0, 23.22], [-12.84, -3.13, 23.22], [-8.83, -1.98, 23.22], [-10.84, -4.28, 23.22], [-0.01, 0.0, 24.94], [-9.84, -3.13, 24.91], [-11.84, -1.97, 24.93], [-12.24, 1.97, 24.93], [-15.04, -0.0, 26.65], [-12.84, -3.14, 26.69], [-8.76, -1.94, 26.59], [-10.87, -4.31, 26.63], [-13.64, -6.26, 28.31], [-9.8, -3.12, 28.19], [-11.61, -1.93, 28.22], [-12.37, 1.96, 28.28], [-15.18, -1.66, 56.34], [-12.74, -1.35, 54.68], [-14.11, 0.75, 52.68], [-14.9, -1.62, 50.81], [-12.5, -1.32, 48.92], [-13.94, 0.78, 46.93], [-14.79, -1.61, 45.27], [-12.62, -1.33, 42.15], [-14.04, 0.76, 40.5], [-14.92, -1.62, 38.51], [-12.53, -1.32, 36.62], [-13.86, 0.78, 34.72], [-14.67, -1.6, 32.81], [-16.03, 0.5, 31.05], [-0.96, 0.13, 56.34], [-16.58, 0.44, 54.68], [-13.55, -3.72, 52.68], [-0.68, 0.17, 50.81], [-16.34, 0.47, 48.92], [-13.38, -3.7, 46.93], [-0.57, 0.18, 45.27], [-16.46, 0.45, 42.15], [-13.48, -3.72, 40.5], [-0.7, 0.17, 38.51], [-16.36, 0.47, 36.62], [-13.32, -3.68, 34.73], [-0.44, 0.05, 32.66], [-1.88, 2.29, 31.11], [-8.64, 3.71, 56.34], [-6.19, 4.02, 54.68], [-3.17, -0.14, 52.68], [-8.35, 3.75, 50.81], [-5.95, 4.05, 48.92], [-2.99, -0.12, 46.93], [-8.24, 3.76, 45.27], [-6.08, 4.03, 42.15], [-3.1, -0.14, 40.5], [-8.37, 3.75, 38.51], [-5.98, 4.05, 36.62], [-2.91, -0.11, 34.71], [-8.04, 3.7, 32.72], [-5.04, -0.41, 31.18], [-4.8, 1.92, 56.34], [-2.36, 2.23, 54.68], [-3.73, 4.33, 52.68], [-4.51, 1.96, 50.81], [-2.12, 2.26, 48.92], [-3.56, 4.35, 46.93], [-4.41, 1.97, 45.27], [-2.24, 2.24, 42.15], [-3.66, 4.33, 40.5], [-4.54, 1.96, 38.51], [-2.14, 2.26, 36.62], [-3.52, 4.39, 34.74], [-4.27, 1.95, 32.76], [-5.72, 4.03, 30.94], [-11.91, 1.03, 56.34], [-9.47, 1.33, 54.68], [-6.44, -2.82, 52.68], [-11.62, 1.06, 50.81], [-9.23, 1.37, 48.92], [-6.27, -2.8, 46.93], [-11.52, 1.07, 45.27], [-9.35, 1.35, 42.15], [-6.37, -2.82, 40.5], [-11.64, 1.06, 38.51], [-9.25, 1.36, 36.62], [-6.22, -2.77, 34.73], [-11.39, 1.02, 32.72], [-8.42, -3.02, 31.02], [-8.07, -0.76, 56.34], [-5.63, -0.45, 54.68], [-7.0, 1.65, 52.68], [-7.79, -0.72, 50.81], [-5.39, -0.42, 48.92], [-6.83, 1.67, 46.93], [-7.68, -0.71, 45.27], [-5.52, -0.44, 42.15], [-6.93, 1.65, 40.5], [-7.81, -0.73, 38.51], [-5.42, -0.43, 36.62], [-6.77, 1.67, 34.76], [-7.56, -0.74, 32.73], [-8.98, 1.41, 31.0], [-11.34, -3.45, 56.34], [-8.9, -3.14, 54.68], [-10.28, -1.04, 52.68], [-11.06, -3.41, 50.81], [-8.66, -3.11, 48.92], [-10.1, -1.01, 46.93], [-10.95, -3.4, 45.27], [-8.79, -3.12, 42.15], [-10.21, -1.03, 40.5], [-11.08, -3.41, 38.51], [-8.69, -3.11, 36.62], [-10.04, -0.98, 34.68], [-10.8, -3.4, 32.73], [-12.29, -1.33, 31.13]], "largest_force_eV_per_A": 0.028}, "run_times": ["structure search with the learned potential PET-MAD and D3 (254 atoms): 377 s on 16 vCPUs (AMD EPYC).", "r²SCAN+rVV10 potentials and edges of a bulk crystal in our DFT code, 2 runs (4 to 7 atoms): 4 to 6 s each on 16 vCPUs (AMD EPYC).", "HSE06 band edges of a bulk crystal in our DFT code, 2 runs (4 to 7 atoms): 6 to 11 s each on 16 vCPUs (AMD EPYC).", "r²SCAN+rVV10 relaxation of a slab in our DFT code, 3 runs (98 to 254 atoms): 86 to 2,557 s each on 16 vCPUs (Intel Xeon).", "r²SCAN+rVV10 single point of a slab in our DFT code (254 atoms): 609 s on 60 vCPUs (Intel Xeon).", "r²SCAN+rVV10 single point of a slab in our DFT code, 2 runs (98 to 156 atoms): 176 to 464 s each on 16 vCPUs (Intel Xeon)."]}